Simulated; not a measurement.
{"series": "Local modes of C_i–O_i in silicon, by charge", "what_changes": "the charge", "about": "These values are gathered from the members' own records, and the series may have further members that aren't given here. A pair of members is compared in the methods that have both. The methods disagree on it if two put it in opposite orders, each by more than any stated margin, and it's otherwise too close to tell if one is within that margin. Signs are counted likewise. A percentage is null where the mean size is within the margin. Agreement between methods doesn't show that they're right.", "quantities": [{"quantity": "the harmonic wavenumber of the highest local vibrational mode of the defect's light atoms and their neighbours, in cm⁻¹", "methods_and_checks": ["Plane-wave PAW DFT in VASP, by finite displacements, in cells of 64 to 224 sites. Each method relaxes the defect itself, on one fixed lattice. A mode counts as local only outside the host's phonon bands, so a defect with none may still vibrate faster than one whose mode lies in a gap between them. Another method's value is for the mode that is highest in r²SCAN, though it may not be that method's own highest. It's r²SCAN's value times their ratio, which may be from a smaller cell or fewer k-points. A small v is a vacancy. For modes of heavier atoms, r²SCAN passed a check against 45 measured lines in semiconductors, with none in an oxide. It found no mode for one. Its harmonic values of the rest were 2.0% off on average and 9% at worst, and its changes between defects in one host were 8% off, with the right sign in 269 of the 270 that were over 3%. HSE06 was about 2% off, and PBEsol and RPBE 3 to 4% too low."], "members": [{"member": "0", "note": "In r²SCAN it lies 118% above the host's phonon bands. The light atom with the largest share is C (85%), which is nearest to Si at 1.76 Å and Si at 1.78 Å.", "r²SCAN": 1132.0, "HSE06": 1144.0, "PBEsol": 1096.0, "RPBE": 1104.0}, {"member": "+1", "note": "In r²SCAN it lies 105% above the host's phonon bands. The light atom with the largest share is C (84%), which is nearest to Si at 1.79 Å and Si at 1.80 Å.", "r²SCAN": 1067.0, "HSE06": 1070.0, "PBEsol": 1055.0, "RPBE": 1049.0}], "agreement": {"margin": 10.0, "all methods": {"on_each_member's_sign": {"agree": 2, "disagree": 0}, "on_each_pair's_order": {"agree": 1, "disagree": 0}}, "HSE06 against r²SCAN": {"on_each_member's_sign": {"agree": 2, "disagree": 0}, "on_each_pair's_order": {"agree": 1, "disagree": 0}, "mean_difference": 7.5, "mean_absolute_difference_as_percent_of_the_mean_size": 0.7, "mean_absolute_difference_in_changes_between_members_as_percent_of_their_mean_size": 13.8}, "PBEsol against r²SCAN": {"on_each_member's_sign": {"agree": 2, "disagree": 0}, "on_each_pair's_order": {"agree": 1, "disagree": 0}, "mean_difference": -24.0, "mean_absolute_difference_as_percent_of_the_mean_size": 2.2, "mean_absolute_difference_in_changes_between_members_as_percent_of_their_mean_size": 36.9}, "RPBE against r²SCAN": {"on_each_member's_sign": {"agree": 2, "disagree": 0}, "on_each_pair's_order": {"agree": 1, "disagree": 0}, "mean_difference": -23.0, "mean_absolute_difference_as_percent_of_the_mean_size": 2.1, "mean_absolute_difference_in_changes_between_members_as_percent_of_their_mean_size": 15.4}}}]}